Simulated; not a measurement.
{"reaction": "MoCp(CO)2(NO) + HI → MoI(CO)2(NO) + CpH", "what": "Protolysis in the gas: the I of HI takes the place of Cp on Mo, and that leaves with its H.", "abbreviations": {"CpH": "cyclopentadiene, C5H6", "Cp": "cyclopentadienyl, C5H5"}, "about": "One reaction of two uncharged molecules in the gas. The first is a precursor for atomic layer or chemical vapour deposition, a fragment of one or the product of its earlier exchanges, and the other a co-reactant, etchant, by-product or radical that it may meet. Such reactions run where doses overlap, and are only analogues of those on a surface. The reaction was listed by rule, so the same pair may react faster in another way, and its molecules may never have been made. Each is taken as a monomer, though some, such as BH3 and many of Al's, dimerise. Formulas show which atoms are joined, and no multiple bonds.", "method": {"program": "PySCF 2.15.1, in Gaussian basis sets with density fitting. Elements beyond Kr have scalar-relativistic core potentials, and lighter ones no relativity.", "search": "The learned potential OrbMol-v2 searched each molecule's shapes, conformers and spins. It sought the path from random guesses with the bonds half made, and by drawing the free molecules together, and followed each saddle down on both sides. Isomers of one complex are taken to interconvert freely.", "structures": "The lowest few forms of each molecule and the lowest path's saddles were relaxed in ωB97X-D3(BJ), in def2-TZVP with def2-SVP on C and H. So were that path's intermediates, and the reactants' complex and the deepest one where the potential binds them by over 34 kJ/mol, in one whole spin. That functional also gave the harmonic vibrations (by finite differences), the dipoles, the Mayer bond orders and the Hirshfeld charges, whose free atoms are spherical, spin-restricted Hartree–Fock ones.", "energies": "Single points on those structures in def2-TZVPD, with no counterpoise correction. ωB97M-V is the main method, and each molecule has the spin that is lowest in it. Open shells are unrestricted, and so is a singlet saddle, pair's complex or molecule with a partly filled d shell, where ωB97X-D3(BJ) finds that lower. Those states were tested for stability only in that functional, from which the others start. The d⁰ molecules of Cr, Ru and Os were tested too, unless a doubt says otherwise, but are taken as open shells only where all four functionals prefer that by 8 kJ/mol or more, since exact exchange favours it. Other singlet molecules are restricted and untested. r²SCAN has no exact exchange, and usually puts barriers too low. Spin–orbit coupling is left out, but for the levels of free O, OH and halogen atoms, which are from separate first-order PBE0 runs in our DFT code.", "CCSD(T)": "On restricted Hartree–Fock orbitals with a frozen core, in def2-TZVPP, plus MP2's change on going to def2-QZVPP. It isn't extrapolated to a complete basis. Transition metals' outer s and p shells, and the d shells of Ga to Br and In to I, are correlated in these valence bases with no counterpoise correction, which overbinds their saddles and complexes (by up to 26 kJ/mol, or 39%, in a few tests in MP2).", "thermal_terms": "Ideal gases at 1 bar, of rigid rotors with unscaled harmonic vibrations, each in one conformer. The entropy of modes under about 100 cm⁻¹ is damped by Grimme's formula. All the methods share these terms.", "rates": "Transition-state theory from the free reactants over each saddle, with Eckart's tunnelling. That is in series with their meeting, as hard spheres 5 Å across, and with the products' parting, by detailed balance with such a meeting (or for a single product, with its falling apart at kT/h). They're forward rates, in the limit of high pressure, with any complex in a steady state. An error of 10 kJ/mol changes one eightfold at 300 °C. The shared entropies' error can be tenfold too, and isn't in the spread."}, "known_errors": ["Against measurements on small molecules, ωB97M-V missed three of our five marks. Its reaction enthalpies are off by 7 kJ/mol on average (8%) in 27 cases with no transition metal, which passed, and by 20 (24%) in 14 with one, which missed. Its 16 rates of abstraction are off threefold on average, which passed. Its 12 other rates are off twentyfold, and their changes between like cases by 106%, which missed. The worst are its only two of transition metals: Ti(NMe2)4 with NH3 is ten million times too slow, for no known reason, and Fe(CO)4 with H2, which changes spin, 20,000 times too fast. Its 20 activation energies are off by 7 kJ/mol (42%), which missed. In that order CCSD(T), which lacks that Ti case, is off by 6%, 16%, elevenfold, eightfold and 21%. Four more cases have no calculated rate. Nearly all the rates are of silanes and germanes, and none is of Mo, W, Ru, Rh or Ir, nor of an exchange between centres, a silylation, an addition to an oxo or a transfer of O.", "In 47 random cases with a rate, most of them small, a separate search from other random starts gave one over ten times higher in 1 (2%), by 300,000 times, and over ten times lower in 2.", "DFT refines only the potential's lowest saddle for a stage, unless that fails. "], "molecules": {"MoCp(CO)2(NO)": {"spin": "singlet", "reacting_bonds": ["Mo–C 2.34 Å, order 0.40; summed over that group's 5 donor atoms, 1.78"], "charges_e": ["Mo +0.36"], "dipole_D": 3.64, "symmetry_number": 1}, "HI": {"spin": "singlet", "reacting_bonds": ["H–I 1.61 Å, order 0.99"], "dipole_D": 0.51, "symmetry_number": 1}, "MoI(CO)2(NO)": {"spin": "singlet", "reacting_bonds": ["Mo–I 2.61 Å, order 0.98"], "charges_e": ["Mo +0.40"], "dipole_D": 0.59, "symmetry_number": 1}, "CpH": {"spin": "singlet", "reacting_bonds": ["H–C 1.11 Å, order 0.92"], "dipole_D": 0.49, "symmetry_number": 2}}, "reaction_enthalpy_at_298_K_kJ_mol": {"ωB97M-V": 99.4, "PW6B95-D3(BJ)": 94.6, "PBE0-D3(BJ)": 88.9, "r²SCAN-D4": 85.9, "CCSD(T)": 101.9, "range": "16.0 kJ/mol, 17% of their mean size", "signs": "agree"}, "of_which_zero_point_kJ_mol": 8.4, "ωB97M-V_reaction_free_energy_at_1_bar_kJ_mol": {"100 °C": 86.0, "200 °C": 82.5, "300 °C": 79.2, "400 °C": 76.0}, "paths": [{"whole_spin": "singlet", "tries": 128, "path": "The lowest found. A lower one may exist.", "stages": [{"imaginary_mode_cm-1": "1026i", "enthalpy_over_the_free_reactants_at_298_K_kJ_mol": {"ωB97M-V": 100.0, "PW6B95-D3(BJ)": 88.4, "PBE0-D3(BJ)": 79.1, "r²SCAN-D4": 74.0, "range": "26.0 kJ/mol, 30% of their mean size", "signs": "agree"}, "of_which_zero_point_kJ_mol": -0.7, "entropy_at_298_K_J_mol_K": -160.4, "parting": ["Mo–C 2.38 Å, order 0.38; summed over that group's 5 donor atoms, 1.63", "H–I 2.03 Å, order 0.49"], "forming": ["Mo–I 3.70 Å, order 0.17", "H–C 1.33 Å, order 0.44"], "charge_on_the_first_reactants_atoms_e": 0.36, "structure_Å": "Mo 0.00 0.00 0.00; C -2.14 0.94 -0.50; H -2.87 1.53 -1.07; C -1.74 1.37 0.85; H -1.57 2.41 1.15; C -1.68 0.25 1.68; H -1.40 0.24 2.73; C -2.02 -0.92 0.89; H -2.03 -1.95 1.26; C -2.28 -0.52 -0.42; H -2.59 -1.16 -1.24; C 1.46 1.41 -0.10; O 2.30 2.17 -0.09; C 0.81 -0.88 -1.64; O 1.27 -1.44 -2.51; N 1.02 -0.99 1.05; O 1.62 -1.66 1.79; I -0.28 2.11 -3.03; H -1.26 1.32 -1.43"}], "lowest_complexes_found": [{"what": "the products' complex", "enthalpy_over_the_free_reactants_at_298_K_kJ_mol": {"ωB97M-V": 17.8, "PW6B95-D3(BJ)": 17.3, "PBE0-D3(BJ)": 10.7, "r²SCAN-D4": 16.1, "range": "7.1 kJ/mol, 46% of their mean size", "signs": "agree"}, "entropy_at_298_K_J_mol_K": -151.2, "parting": ["Mo–C 2.26 Å, order 0.52; summed over that group's 5 donor atoms, 1.61", "H–I 2.69 Å, order 0.02"], "forming": ["Mo–I 2.80 Å, order 0.87", "H–C 1.10 Å, order 0.93"], "charge_on_the_first_reactants_atoms_e": 0.26}]}], "rates": {"°C": [100, 200, 300, 400], "log10_rate_constant_cm3_per_molecule_and_s": {"ωB97M-V": [-28.8, -25.7, -23.7, -22.3], "PW6B95-D3(BJ)": [-27.2, -24.5, -22.7, -21.4], "PBE0-D3(BJ)": [-25.9, -23.5, -21.8, -20.6], "r²SCAN-D4": [-25.2, -22.9, -21.3, -20.2], "range": [3.6, 2.8, 2.4, 2.1]}, "ωB97M-V_log10_chance_per_collision": [-19.2, -16.2, -14.2, -12.8], "ωB97M-V_limited_at_300_°C_by": "a saddle", "ωB97M-V_tunnelling_factor_at_the_highest_saddle": [1.1, 1.1, 1.0, 1.0]}, "run_times": ["search over shapes, conformers and spins, with the learned potential OrbMol-v2, 4 runs (2 to 17 atoms): 7 to 121 s each on 4 vCPUs (AMD EPYC, Intel Xeon).", "ωB97X-D3(BJ) relaxations and vibrations, and single points in four functionals, in PySCF (17 atoms): 5,195 s on 8 vCPUs (AMD EPYC).", "ωB97X-D3(BJ) relaxations and vibrations, and single points in four functionals, in PySCF, 2 runs (2 to 11 atoms): 11 to 154 s each on 4 vCPUs (AMD EPYC).", "ωB97X-D3(BJ) relaxations and vibrations, and single points in four functionals, in PySCF (8 atoms): 6,302 s on 16 vCPUs (AMD EPYC).", "search for a reaction's path, with the learned potential OrbMol-v2, 2 runs (19 atoms): 678 to 754 s each on 16 vCPUs (AMD EPYC).", "ωB97X-D3(BJ) saddle search and vibrations, and single points in four functionals, in PySCF (19 atoms): 1,985 s on 16 vCPUs (AMD EPYC).", "ωB97X-D3(BJ) relaxation of a complex, its vibrations, and single points in four functionals, in PySCF (19 atoms): 3,776 s on 16 vCPUs (AMD EPYC).", "CCSD(T) in a triple-zeta basis, and MP2 in that and a quadruple-zeta one, in PySCF (17 atoms): 10,282 s on 32 vCPUs (AMD EPYC).", "CCSD(T) in a triple-zeta basis, and MP2 in that and a quadruple-zeta one, in PySCF (2 atoms): 5 s on 4 vCPUs (AMD EPYC).", "CCSD(T) in a triple-zeta basis, and MP2 in that and a quadruple-zeta one, in PySCF (8 atoms): 1,478 s on 16 vCPUs (AMD EPYC).", "CCSD(T) in a triple-zeta basis, and MP2 in that and a quadruple-zeta one, in PySCF (11 atoms): 295 s on 8 vCPUs (AMD EPYC)."]}